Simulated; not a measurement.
{"formula": "YIr6Ge4", "space_group": "P-6m2", "property": "orbital make-up of the electronic states", "method": {"name": "r²SCAN, with Löwdin's projections of the states", "program": "our DFT code", "known_error": "In our tests on 61 crystals, our DFT code and VASP agreed within 0.05 eV on a centre and 1 point on a share nine times in ten, but another choice of orbitals often changes a share by 10 to 60% of itself, and typically moves a centre by 0.1 eV, or by 0.3 for an early metal's d and 0.7 for a metal's p."}, "notes": ["Our DFT code projects the states on free atoms' orbitals, made orthogonal by Löwdin's method, and our own script averages over energy, so counts and shares are approximate.", "A shell's centre is the mean energy of the middle 80% of its filled states, over all its element's atoms, and its marks are the means around their 10% and 90% points. Its count includes its share of the bonds, so a formally empty shell has one too.", "Energies are from the Fermi level, and states are counted down to −12 eV, or −17 for Y 4d, Ge 4s and Ge 4p. A shell may have gaps between its marks, so its centre is a mean and needn't be a level. Weight in a distant band can pull a mark far out, and the centre too.", "Densities of states are of both spins, and are converged to about 5%, except beside narrow peaks and in dips. Those at the Fermi level are averaged over about 0.1 eV, so beside a steep edge they take in its tail.", "The rest of the states lies in shells that aren't named, such as most elements' outer s, or in no orbital, as between the atoms. Most metals' empty p shells aren't projected on, so their neighbours' counts and shares take in part of that weight.", "The d shell of Y is wide enough to take in part of the neighbours' states, so its weight in the filled states and at the Fermi level can be too high.", "These states are calculated without spin–orbit coupling, which would split Ir 5d."], "values": {"filled_shells": {"Y 4d": {"electrons_per_atom": 2.0, "centre_eV": -3.21, "lower_mark_eV": -8.3, "upper_mark_eV": -0.8}, "Ir 5d": {"electrons_per_atom": 8.1, "centre_eV": -3.21, "lower_mark_eV": -6.0, "upper_mark_eV": -1.1}, "Ge 4s": {"electrons_per_atom": 1.3, "centre_eV": -10.04, "lower_mark_eV": -11.9, "upper_mark_eV": -4.0}, "Ge 4p": {"electrons_per_atom": 2.8, "centre_eV": -4.84, "lower_mark_eV": -7.7, "upper_mark_eV": -1.6}}, "states_at_the_fermi_level_per_eV_per_atom": 0.32, "mean_states_per_eV_per_atom_in_ranges_from_the_fermi_level": {"−1.5 to 0 eV": 0.64, "−0.3 to 0 eV": 0.36, "0 to 0.3 eV": 0.31, "0 to 1.5 eV": 0.36}, "shares_at_the_fermi_level_percent": {"Ir 5d": 75, "Ge 4p": 11, "Y 4d": 6, "Ge 4s": 3, "the rest": 5}, "states_at_the_fermi_level_per_eV_per_atom_of_its_element": {"Y 4d": 0.19, "Ir 5d": 0.44, "Ge 4s": 0.028, "Ge 4p": 0.095}}, "structure": {"cell": {"a": 7.162, "c": 3.876}, "sites": [["Y", "1a", 0, 0, 0], ["Ir", "3j", 0.5339, 0.4661, 0], ["Ir", "3k", 0.1985, 0.8015, 0.5], ["Ge", "1c", "1/3", "2/3", 0], ["Ge", "3k", 0.806, 0.194, 0.5]], "relaxed_in": "r²SCAN", "starting_structure": "a guess, made by putting other elements into another crystal's structure, and relaxing or resizing it with learned potentials"}, "ground_state": {"method": "r²SCAN", "program": "our DFT code", "energy_above_hull_meV_per_atom": 3, "magnetic_order": "none"}, "notes_on_the_results": {"notes": ["Within 1.5 eV of the Fermi level the density of states, per eV and atom and averaged over about 0.1 eV, is highest (1.32) at the lower end of that range. Within 1.5 eV of the Fermi level it is lowest (0.19) at the upper end of that range."]}, "run_times": {"this_property": ["Our DFT code, r²SCAN single point with density of states (11 atoms, 324 k-points, 2,057-point k-mesh for the density of states): 28 s on 16 vCPUs (AMD EPYC)."]}}